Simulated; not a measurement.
{"material": "P6₃/mmc Zr(0001) on Pnma Sb₂Se₃(100)", "family": "metals on semiconductors and insulators", "design": {"substrate": "Sb2Se3", "film": "Zr", "fit": 1}, "method": "One abrupt interface between two stoichiometric slabs in vacuum, at 0 K, with the film strained to the substrate. The bulk runs that line the slabs up are on that build too, but HSE06's edges are from an earlier one, and keep the places that they have there against the middle of r²SCAN+rVV10's gap. Indices are on the axes of each space group's standard setting. Each crystal was relaxed beforehand in r²SCAN+rVV10 in VASP. The learned potential PET-MAD ranked its faces and endings, and with D3 chose the arrangement, and but for magnetic metals and some other magnets set the film's thinning and inner displacements and each slab's far face, which DFT holds as they are. On earlier builds of our DFT code (PAW, 480 eV, dipole correction), r²SCAN+rVV10 first relaxed up to 6 Å on each side of the interface, and the same atoms of each slab alone, for up to three pairs of endings. The values are those of the pair with the highest work of separation less the cost of its two cuts, which is the potential's less what the bare slabs gain in DFT. Band edges are those of the unstrained bulk crystals in HSE06, plus any spin–orbit shift, lined up by the atoms' potentials in each slab's middle, and followed to the interface along any field there. The spin–orbit shifts of Sb₂Se₃ are from r²SCAN in VASP.", "check_against_measurements": {"summary": "The barriers were compared with published measurements on 249 pairs, whatever face was measured and with a pair's two barriers related by its measured gap, and were 0.45 eV off for electrons and 0.53 for holes (root mean square), with the largest misses on wide gaps. Their differences between two substrates under one metal beat predicting none, though for electrons only narrowly without the gaps of over 5 eV, but those between two metals on one substrate didn't: they were 0.44 eV off against 0.38, though 70% of those measured at 0.2 eV or more had the right sign. The works were compared with those of 62 pairs, mostly from liquid drops on ceramics or glass and then raised by 28% (the median by which the solid metals' calculated surface energies exceed their liquids' measured surface tensions), and were 0.76 J/m² too high on average, most of all on nitrides, SiC and diamond, and their differences were worse than predicting none (1.04 against 0.54 J/m²). The dipole is unchecked. Where two metals' barriers were calculated to differ by 0.65 eV or more, the measured difference was typically a third of that, so a ranking of metals is the calculation's, and may not hold in real contacts. The 25 electron barriers that were calculated at 0.6 eV or less, with 1.5 eV or more for holes, were 0.5 eV too low on average. About a fifth of the library was added after this comparison: most of its magnets, ordered alloys and semimetals, every crystal of over 24 atoms, and those with Pr, Nd or a noble gas. Eleven electron barriers with those metals, seven of them Cr's, were then 0.77 eV off, or 0.43 without Cr on BN, which was 2.2 eV too low. Three more were stopped unfinished.", "properties": {"electron barrier": {"bar": "missed, with an error in a change of substrate of 0.63 eV, against a bar of 0.40 and 1.31 for predicting no change", "least_change_taken_as_resolved": "0.65 eV"}, "hole barrier": {"bar": "missed, with an error in a change of substrate of 0.80 eV, against a bar of 0.40 and 1.71 for predicting no change", "least_change_taken_as_resolved": "0.8 eV"}}, "failed": {"a barrier's change between two metals on one substrate": "an error of 0.44 eV, against a bar of 0.40 and 0.38 for predicting no change", "work of separation": "an error in a change of 1.04 J/m², against a bar of 0.45 and 0.54 for predicting no change"}}, "known_limit": "Against measurements of liquid metals on crystals with a gap, this method's works of separation did worse than predicting no change. They are those of ideal, clean faces, and can be many times the measured ones, above all on diamond, SiC and nitrides.", "warnings": ["Nothing tests how far the two crystals would react in time, or whether this interface could be grown. Other faces, endings or oxygen contents can give very different values."], "caution": "Some of these results are doubtful; see the notes after them.", "substrate": {"formula": "Sb2Se3", "space_group": "Pnma", "lattice_lengths_A": [11.993, 3.991, 11.636], "face": "(100)", "cells_in_the_ending": 1, "outer_planes_before_relaxing": "Se, SbSe at 0.9 Å, SbSe at 2.0 Å, SbSe at 3.0 Å", "on_the_relaxed_bare_face": "each element's outermost atom lies at a depth of 0.0 Å for Se and 0.9 Å for Sb", "hse06_gap_eV": 1.34, "r2scan_rvv10_gap_without_spin_orbit_coupling_eV": 1.12, "spin_orbit_coupling_included": true, "bare_ionisation_energy_eV": 5.47, "bare_electron_affinity_eV": 4.13}, "film": {"formula": "Zr", "space_group": "P6_3/mmc", "lattice_lengths_A": [3.236, 3.236, 5.14], "face": "(0001)", "cells_in_the_ending": 1, "outer_planes_before_relaxing": "Zr, Zr at 2.6 Å", "note": "The lattice lengths are the unstrained crystal's, and the bare levels the strained film's.", "bare_work_function_eV": 4.35}, "fit": "15 cells of Zr(0001) on 3 of Sb₂Se₃(100), with [25-70] along [001], in 139.3 Å² and 195 atoms; the film is strained by +3.6% and −1.2% in the plane and −1.0% along its normal", "values": {"electron_barrier_eV": 0.49, "hole_barrier_eV": 0.85, "work_of_separation_J_per_m2": 2.76, "shortest_distance_across_A": 2.58, "interface_dipole_eV": -0.27}, "standard_errors": {}, "definitions": {"electron_barrier_eV": "The substrate's conduction edge less the Fermi level.", "hole_barrier_eV": "The Fermi level less the substrate's valence edge.", "work_of_separation_J_per_m2": "The energy to part the interface into two relaxed slabs, with the film still strained.", "shortest_distance_across_A": "The shortest distance between an atom of the substrate and one of the film.", "interface_dipole_eV": "How far joining raises the film's levels against the substrate's, from where a common vacuum level puts them."}, "search": ["the learned potential PET-MAD, with D3's dispersion, relaxed 32 placings, and has a work of separation of 2.82 J/m² for this one", "Sb₂Se₃ ends, before relaxing and in one cell of its face, in Se, SbSe at 0.9 Å, SbSe at 2.0 Å, SbSe at 3.0 Å", "Zr ends, before relaxing and in one cell of its face, in Zr, Zr at 2.6 Å"], "other_endings": [], "bonding": "shortest distance across 2.58 Å (Zr–Se, the film's atom first); contacts within 1.17 times their covalent radii and 0.7 Å of both atoms' shortest: Zr–Se 17.9 per nm² at 2.58–2.95 Å, Zr–Sb 9.3 per nm² at 2.77–3.37 Å", "structure": {"cell_A": [[0.0, 11.636, 0.0], [-11.974, 0.0, 0.0], [0.0, 0.0, 50.4]], "symbols": "Se Sb Se Se Sb Sb Se Se Sb Se Se Sb Se Se Sb Sb Se Se Sb Se Se Sb Se Se Sb Sb Se Se Sb Se Se Sb Se Se Sb Sb Se Se Sb Se Se Sb Se Se Sb Sb Se Se Sb Se Se Sb Se Se Sb Sb Se Se Sb Se Se Sb Se Se Sb Sb Se Se Sb Se Se Sb Se Se Sb Sb Se Se Sb Se Se Sb Se Se Sb Sb Se Se Sb Se Se Sb Se Se Sb Sb Se Se Sb Se Se Sb Se Se Sb Sb Se Se Sb Se Se Sb Se Se Sb Sb Se Se Sb Se Zr Zr Zr Zr Zr Zr Zr Zr Zr Zr Zr Zr Zr Zr Zr Zr Zr Zr Zr Zr Zr Zr Zr Zr Zr Zr Zr Zr Zr Zr Zr Zr Zr Zr Zr Zr Zr Zr Zr Zr Zr Zr Zr Zr Zr Zr Zr Zr Zr Zr Zr Zr Zr Zr Zr Zr Zr Zr Zr Zr Zr Zr Zr Zr Zr Zr Zr Zr Zr Zr Zr Zr Zr Zr Zr", "substrate_atoms": 120, "positions_from_the_learned_potential_A": [[-6.99, 2.22, 7.59], [-5.0, 0.53, 8.46], [-5.0, 5.28, 8.41], [-6.99, 10.08, 9.59], [-6.99, 4.04, 9.65], [-4.99, 7.88, 10.57], [-4.99, 1.49, 10.84], [-6.99, 6.42, 11.67], [-6.99, 11.21, 11.91], [-4.99, 9.39, 12.74], [-6.99, 3.57, 13.69], [-4.99, 5.38, 14.47], [-4.99, 0.63, 14.68], [-6.99, 7.3, 15.57], [-6.99, 2.0, 15.85], [-4.99, 9.64, 16.57], [-4.99, 4.33, 16.85], [-6.99, 11.0, 17.74], [-6.99, 6.26, 17.96], [-4.99, 8.07, 18.74], [-6.99, 2.25, 19.69], [-4.99, 0.44, 20.47], [-4.99, 5.18, 20.68], [-6.99, 10.15, 21.57], [-6.99, 3.82, 21.85], [-4.99, 7.81, 22.57], [-4.99, 1.49, 22.85], [-6.99, 6.45, 23.74], [-6.99, 11.2, 23.95], [-4.99, 9.39, 24.73], [-7.26, 4.0, 25.93], [-5.38, 5.72, 26.76], [-5.14, 0.91, 26.67], [-7.07, 7.35, 28.14], [-7.07, 2.3, 27.86], [-4.74, 10.0, 27.9], [-5.08, 4.15, 28.89], [-8.08, 1.41, 31.09], [-6.9, 6.33, 30.92], [-5.6, 10.02, 30.88], [-3.0, 2.22, 7.59], [-1.01, 0.53, 8.46], [-1.0, 5.28, 8.41], [-2.99, 10.08, 9.59], [-3.0, 4.04, 9.65], [-1.0, 7.88, 10.57], [-1.0, 1.49, 10.84], [-3.0, 6.42, 11.67], [-3.0, 11.21, 11.91], [-1.0, 9.39, 12.74], [-2.99, 3.57, 13.69], [-1.0, 5.38, 14.47], [-1.0, 0.63, 14.68], [-2.99, 7.3, 15.57], [-2.99, 2.0, 15.85], [-1.0, 9.64, 16.57], [-1.0, 4.33, 16.85], [-2.99, 11.0, 17.74], [-2.99, 6.26, 17.96], [-1.0, 8.07, 18.74], [-2.99, 2.25, 19.69], [-1.0, 0.44, 20.47], [-1.0, 5.18, 20.68], [-2.99, 10.15, 21.57], [-2.99, 3.82, 21.85], [-1.0, 7.81, 22.57], [-1.0, 1.49, 22.85], [-2.99, 6.45, 23.74], [-2.99, 11.2, 23.95], [-1.0, 9.39, 24.73], [-3.08, 3.76, 25.75], [-1.0, 5.26, 26.44], [-1.17, 0.65, 26.75], [-3.37, 7.46, 28.22], [-3.1, 2.34, 27.94], [-1.92, 9.99, 28.06], [-1.29, 4.34, 28.89], [-4.35, 1.93, 31.07], [-3.44, 6.93, 30.78], [-2.04, 10.56, 30.96], [-10.98, 2.22, 7.59], [-8.99, 0.53, 8.46], [-8.99, 5.28, 8.41], [-10.98, 10.08, 9.59], [-10.98, 4.04, 9.65], [-8.99, 7.88, 10.57], [-8.98, 1.49, 10.84], [-10.98, 6.42, 11.67], [-10.98, 11.21, 11.91], [-8.98, 9.39, 12.74], [-10.98, 3.57, 13.69], [-8.98, 5.38, 14.47], [-8.98, 0.63, 14.68], [-10.98, 7.3, 15.57], [-10.98, 2.0, 15.85], [-8.98, 9.64, 16.57], [-8.98, 4.33, 16.85], [-10.98, 11.0, 17.74], [-10.98, 6.26, 17.96], [-8.98, 8.07, 18.74], [-10.98, 2.25, 19.69], [-8.98, 0.44, 20.47], [-8.98, 5.18, 20.68], [-10.98, 10.15, 21.57], [-10.98, 3.82, 21.85], [-8.98, 7.81, 22.57], [-8.98, 1.49, 22.85], [-10.98, 6.45, 23.74], [-10.98, 11.2, 23.95], [-8.98, 9.39, 24.73], [-11.1, 3.62, 25.77], [-9.28, 6.39, 27.28], [-9.06, 0.77, 26.48], [-10.72, 8.51, 27.79], [-11.05, 1.93, 27.82], [-9.47, 10.63, 28.62], [-9.41, 4.42, 29.38], [-0.17, 1.9, 31.18], [-0.22, 7.32, 30.79], [-8.98, 9.22, 31.0], [-5.66, 4.91, 42.81], [-4.25, 6.22, 40.4], [-5.67, 4.92, 37.81], [-4.19, 6.35, 35.15], [-4.91, 4.55, 31.76], [-2.47, 5.69, 42.81], [-1.06, 7.0, 40.4], [-2.48, 5.7, 37.81], [-1.19, 7.03, 35.45], [-2.13, 5.51, 32.91], [-11.25, 6.46, 42.81], [-9.84, 7.78, 40.4], [-11.26, 6.48, 37.81], [-9.82, 7.82, 35.45], [-11.32, 6.45, 33.33], [-6.46, 1.81, 42.81], [-5.05, 3.12, 40.4], [-6.47, 1.82, 37.81], [-4.64, 3.32, 35.12], [-6.29, 2.08, 32.95], [-3.27, 2.59, 42.81], [-1.86, 3.9, 40.4], [-3.28, 2.6, 37.81], [-1.53, 3.89, 35.36], [-2.37, 2.65, 32.68], [-0.07, 3.36, 42.81], [-10.64, 4.67, 40.4], [-0.09, 3.37, 37.81], [-10.24, 4.43, 35.0], [-11.5, 4.44, 30.92], [-8.85, 4.14, 42.81], [-7.45, 5.45, 40.4], [-8.87, 4.15, 37.81], [-7.1, 5.3, 34.82], [-8.46, 4.18, 31.99], [-7.26, 10.34, 42.81], [-5.85, 0.02, 40.4], [-7.27, 10.35, 37.81], [-5.86, 0.05, 35.21], [-7.51, 10.71, 32.62], [-4.06, 11.12, 42.81], [-2.66, 0.8, 40.4], [-4.08, 11.13, 37.81], [-2.73, 0.83, 35.26], [-4.08, 11.31, 32.61], [-0.87, 0.26, 42.81], [-11.44, 1.57, 40.4], [-0.88, 0.27, 37.81], [-11.43, 1.53, 35.45], [-0.83, 0.09, 33.0], [-9.65, 1.03, 42.81], [-8.24, 2.35, 40.4], [-9.67, 1.05, 37.81], [-8.18, 2.37, 35.32], [-10.01, 1.66, 32.85], [-4.86, 8.02, 42.81], [-3.45, 9.33, 40.4], [-4.88, 8.03, 37.81], [-3.58, 9.43, 35.2], [-5.22, 8.08, 32.68], [-1.67, 8.79, 42.81], [-0.26, 10.1, 40.4], [-1.68, 8.8, 37.81], [-0.36, 9.95, 35.36], [-1.97, 8.62, 32.78], [-10.45, 9.57, 42.81], [-9.04, 10.88, 40.4], [-10.46, 9.58, 37.81], [-9.19, 10.96, 35.16], [-10.83, 9.46, 32.78], [-8.06, 7.24, 42.81], [-6.65, 8.55, 40.4], [-8.07, 7.25, 37.81], [-6.72, 8.63, 35.24], [-8.44, 7.4, 32.92]], "relaxed_positions_A": [[-6.99, 2.22, 7.59], [-5.0, 0.53, 8.46], [-5.0, 5.28, 8.41], [-6.99, 10.08, 9.59], [-6.99, 4.04, 9.65], [-4.99, 7.88, 10.57], [-4.99, 1.49, 10.84], [-6.99, 6.42, 11.67], [-6.99, 11.21, 11.91], [-4.99, 9.39, 12.74], [-6.99, 3.57, 13.69], [-4.99, 5.38, 14.47], [-4.99, 0.63, 14.68], [-6.99, 7.3, 15.57], [-6.99, 2.0, 15.85], [-4.99, 9.64, 16.57], [-4.99, 4.33, 16.85], [-6.99, 11.0, 17.74], [-6.99, 6.26, 17.96], [-4.99, 8.07, 18.74], [-6.99, 2.25, 19.69], [-4.99, 0.44, 20.47], [-4.99, 5.18, 20.68], [-6.99, 10.15, 21.57], [-6.99, 3.82, 21.85], [-4.99, 7.81, 22.57], [-4.99, 1.49, 22.85], [-6.99, 6.45, 23.74], [-6.99, 11.2, 23.95], [-4.99, 9.39, 24.73], [-7.25, 3.95, 25.95], [-5.37, 5.67, 26.78], [-5.17, 0.87, 26.7], [-7.04, 7.4, 28.14], [-7.1, 2.23, 27.86], [-4.56, 9.9, 27.94], [-5.12, 4.14, 28.94], [-8.3, 1.56, 31.39], [-6.87, 6.48, 30.9], [-5.65, 10.16, 31.01], [-3.0, 2.22, 7.59], [-1.01, 0.53, 8.46], [-1.0, 5.28, 8.41], [-2.99, 10.08, 9.59], [-3.0, 4.04, 9.65], [-1.0, 7.88, 10.57], [-1.0, 1.49, 10.84], [-3.0, 6.42, 11.67], [-3.0, 11.21, 11.91], [-1.0, 9.39, 12.74], [-2.99, 3.57, 13.69], [-1.0, 5.38, 14.47], [-1.0, 0.63, 14.68], [-2.99, 7.3, 15.57], [-2.99, 2.0, 15.85], [-1.0, 9.64, 16.57], [-1.0, 4.33, 16.85], [-2.99, 11.0, 17.74], [-2.99, 6.26, 17.96], [-1.0, 8.07, 18.74], [-2.99, 2.25, 19.69], [-1.0, 0.44, 20.47], [-1.0, 5.18, 20.68], [-2.99, 10.15, 21.57], [-2.99, 3.82, 21.85], [-1.0, 7.81, 22.57], [-1.0, 1.49, 22.85], [-2.99, 6.45, 23.74], [-2.99, 11.2, 23.95], [-1.0, 9.39, 24.73], [-3.2, 3.67, 25.72], [-1.07, 5.17, 26.26], [-1.17, 0.65, 26.71], [-3.29, 7.47, 28.31], [-3.2, 2.34, 27.98], [-1.79, 10.04, 28.1], [-1.44, 4.44, 28.76], [-4.32, 2.0, 31.15], [-3.45, 6.97, 30.89], [-2.04, 10.65, 31.07], [-10.98, 2.22, 7.59], [-8.99, 0.53, 8.46], [-8.99, 5.28, 8.41], [-10.98, 10.08, 9.59], [-10.98, 4.04, 9.65], [-8.99, 7.88, 10.57], [-8.98, 1.49, 10.84], [-10.98, 6.42, 11.67], [-10.98, 11.21, 11.91], [-8.98, 9.39, 12.74], [-10.98, 3.57, 13.69], [-8.98, 5.38, 14.47], [-8.98, 0.63, 14.68], [-10.98, 7.3, 15.57], [-10.98, 2.0, 15.85], [-8.98, 9.64, 16.57], [-8.98, 4.33, 16.85], [-10.98, 11.0, 17.74], [-10.98, 6.26, 17.96], [-8.98, 8.07, 18.74], [-10.98, 2.25, 19.69], [-8.98, 0.44, 20.47], [-8.98, 5.18, 20.68], [-10.98, 10.15, 21.57], [-10.98, 3.82, 21.85], [-8.98, 7.81, 22.57], [-8.98, 1.49, 22.85], [-10.98, 6.45, 23.74], [-10.98, 11.2, 23.95], [-8.98, 9.39, 24.73], [-11.17, 3.55, 25.75], [-9.19, 6.44, 27.15], [-9.01, 0.84, 26.35], [-10.77, 8.44, 27.86], [-11.0, 1.66, 27.85], [-9.4, 10.56, 28.48], [-9.45, 4.49, 29.19], [-0.25, 1.96, 31.16], [-0.11, 7.31, 31.03], [-9.16, 9.54, 31.16], [-5.63, 4.94, 42.92], [-4.22, 6.25, 40.52], [-5.64, 4.95, 37.93], [-4.28, 6.43, 35.27], [-4.92, 4.58, 31.84], [-2.44, 5.71, 42.92], [-1.03, 7.02, 40.52], [-2.45, 5.72, 37.93], [-1.03, 7.04, 35.44], [-2.17, 5.58, 33.06], [-11.22, 6.49, 42.92], [-9.81, 7.8, 40.52], [-11.23, 6.5, 37.93], [-9.8, 7.76, 35.54], [-11.05, 5.94, 33.3], [-6.43, 1.83, 42.92], [-5.02, 3.15, 40.52], [-6.44, 1.85, 37.93], [-4.68, 3.38, 35.22], [-6.28, 2.16, 33.04], [-3.24, 2.61, 42.92], [-1.83, 3.92, 40.52], [-3.25, 2.62, 37.93], [-1.53, 3.88, 35.46], [-2.35, 2.72, 32.82], [-0.04, 3.39, 42.92], [-10.61, 4.7, 40.52], [-0.06, 3.4, 37.93], [-10.29, 4.54, 35.5], [-11.63, 4.48, 30.62], [-8.82, 4.16, 42.92], [-7.41, 5.47, 40.52], [-8.84, 4.17, 37.93], [-7.21, 5.28, 34.73], [-8.48, 4.33, 31.7], [-7.23, 10.37, 42.92], [-5.82, 0.04, 40.52], [-7.24, 10.38, 37.93], [-5.85, 0.08, 35.34], [-7.51, 10.85, 32.78], [-4.03, 11.14, 42.92], [-2.62, 0.82, 40.52], [-4.05, 11.15, 37.93], [-2.74, 0.88, 35.37], [-4.07, 11.39, 32.74], [-0.84, 0.28, 42.92], [-11.41, 1.59, 40.52], [-0.85, 0.29, 37.93], [-11.38, 1.49, 35.53], [-0.76, 0.15, 33.1], [-9.62, 1.06, 42.92], [-8.21, 2.37, 40.52], [-9.64, 1.07, 37.93], [-8.15, 2.37, 35.51], [-10.31, 2.44, 33.0], [-4.83, 8.04, 42.92], [-3.42, 9.35, 40.52], [-4.85, 8.05, 37.93], [-3.61, 9.47, 35.27], [-5.24, 8.18, 32.77], [-1.64, 8.82, 42.92], [-0.23, 10.13, 40.52], [-1.65, 8.83, 37.93], [-0.41, 10.02, 35.53], [-1.96, 8.7, 32.85], [-10.42, 9.59, 42.92], [-9.01, 10.9, 40.52], [-10.43, 9.6, 37.93], [-9.11, 10.91, 35.4], [-10.88, 9.37, 33.1], [-8.02, 7.26, 42.92], [-6.62, 8.58, 40.52], [-8.04, 7.28, 37.93], [-6.67, 8.62, 35.37], [-8.41, 7.59, 32.92]], "largest_force_eV_per_A": 0.04}, "notes_on_the_results": {"warnings": ["The joined cell has rearranged, moving an atom of Se in Sb₂Se₃ by 3.3 Å and an atom of Zr in Zr by 2.5 Å, and another search could end elsewhere.", "The crystals have begun to react or mix, and the values include that. These atoms have lost at least half of their shortest bonds to their own crystal, and are bonded to the other: 7 Se of Sb₂Se₃ (from Sb to Zr) and 3 Sb of Sb₂Se₃ (from Se to Zr)."]}, "run_times": ["structure search with the learned potential PET-MAD and D3 (195 atoms): 741 s on 16 vCPUs (AMD EPYC).", "r²SCAN+rVV10 potentials and edges of a bulk crystal in our DFT code (20 atoms): 27 s on 16 vCPUs (AMD EPYC).", "HSE06 band edges of a bulk crystal in our DFT code (20 atoms): 43 s on 16 vCPUs (AMD EPYC).", "r²SCAN+rVV10 relaxation of a slab in our DFT code, 2 runs (120 to 195 atoms): 277 to 2,181 s each on 16 vCPUs (AMD EPYC).", "r²SCAN+rVV10 single point of a slab in our DFT code (195 atoms): 778 s on 60 vCPUs (Intel Xeon).", "r²SCAN+rVV10 single point of a slab in our DFT code (120 atoms): 282 s on 16 vCPUs (AMD EPYC).", "r²SCAN+rVV10 relaxation of a slab in our DFT code (75 atoms): 148 s on 16 vCPUs (AMD EPYC).", "r²SCAN+rVV10 single point of a slab in our DFT code (75 atoms): 712 s on 16 vCPUs (Intel Xeon).", "r²SCAN+rVV10 single point of a slab in our DFT code (195 atoms): 907 s on 32 vCPUs (AMD EPYC).", "r²SCAN+rVV10 single point of a slab in our DFT code, 3 runs (75 to 120 atoms): 45 to 727 s each on 16 vCPUs (AMD EPYC, Intel Xeon).", "potentials and band edges of a bulk crystal in our DFT code, in r²SCAN+rVV10 (20 atoms): 22 s on 16 vCPUs (Intel Xeon).", "r²SCAN+rVV10 relaxation of a slab in our DFT code (75 atoms): 231 s on 16 vCPUs (Intel Xeon).", "HSE06 band edges of Sb₂Se₃, at listed points and over the zone, in our DFT code (20 atoms): 54 s on 16 vCPUs (Intel Xeon)."]}